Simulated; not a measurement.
{"formula": "FrPtTeO6", "space_group": "P312", "property": "a calculation that gave no result", "of": {"calculation": "magnetocrystalline anisotropy", "settings": {"functional": "r2SCAN", "self-consistent": false}}, "method": {"name": "magnetocrystalline anisotropy, for the crystal as relaxed in r²SCAN", "program": "dft"}, "notes": ["The remaining notes are on the crystal's structure and ground state.", "Nearly all the compounds of Fr from which the hull is built are copies of like elements' compounds, so a missing competing phase is likelier than usual.", "The ground state's two gaps alone don't show whether spin–orbit coupling has inverted the bands.", "Without a U, r²SCAN can turn an insulating oxide or halide with moments into a metal.", "r²SCAN can give a metal moments that are too large, or that the real one lacks, and can choose the wrong order."], "caution": "The crystal's structure or ground state is in some doubt; see the notes after the results.", "structure": {"cell": {"a": 5.222, "c": 7.026}, "sites": [["Fr", "1a", 0, 0, 0], ["Pt", "1d", "1/3", "2/3", 0.5], ["Te", "1f", "2/3", "1/3", 0.5], ["O", "6l", 0.3796, 0.0046, 0.6552]], "relaxed_in": "r²SCAN", "starting_structure": "a guess, made by putting other elements into another crystal's structure, with its cell estimated from like compounds, by learned potentials and a fit to DFT's volumes"}, "ground_state": {"method": "r²SCAN", "program": "dft", "energy_above_hull_meV_per_atom": 6, "magnetic_order": "ferromagnetic", "kind_of_order_is_decided_in_this_method": false}, "notes_on_the_results": {"notes": ["The anisotropy is not settled, since the spins' response to spin–orbit coupling could not be solved.", "The remaining notes are on the crystal's structure and ground state.", "The magnetic order is undecided, since the lowest states are too close to rank with confidence.", "A distortion to a lower symmetry strains the crystal by up to 1.9% and shifts atoms by up to 0.04 Å, which is averaged out in the structure that is given."]}, "run_times": {"this_calculation": ["r²SCAN single point with force-theorem magnetic anisotropy, stopped by an error (9 atoms, 245 k-points, spin-polarised): 2.0 min on 16 vCPUs (Intel Xeon)."]}}